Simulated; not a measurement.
{"series": "Adsorption of compounds of Al on bare β-Ga₂O₃(010)", "what_changes": "the ligands", "about": "These values are gathered from the members' own records, and the series may have further members that aren't given here. A pair of members is compared in the methods that have both. The methods disagree on it if two put it in opposite orders, each by more than any stated margin, and it's otherwise too close to tell if one is within that margin. Signs are counted likewise. A percentage is null where the mean size is within the margin. Agreement between methods doesn't show that they're right.", "quantities": [{"quantity": "adsorption energy, in eV", "methods_and_checks": ["Plane-wave PAW DFT, with one adsorbate in a periodic slab's cell. A learned potential proposed the poses, r²SCAN+rVV10 relaxed the best, and the other functionals took its lowest structure, which they relaxed again on metals and left as it was elsewhere, so another form may be lower in them. Each value is for the lowest structure found in which the adsorbate stays whole, counted from the clean slab and the free adsorbate, and is negative for binding. A member that reacted in every start, or in effect in its lowest structure, is missing. Reactions weren't searched for and no barrier was calculated, so a member with no remark on a lower product may be only metastable too. Members can also differ in their cell, as each one's coverage shows, and unlike surfaces in their slab's thickness and in how fully they're ended."], "members": [{"member": "AlCl3", "note": "0.7 per nm²; Al bonded to the surface's O at 1.82 Å; counted from a metastable form of the clean slab; counted from the monomer, though its vapour can be largely dimers; the search also met a lower product of a reaction, at -4.70 eV in r²SCAN+rVV10; its class is unchecked against measurements", "r²SCAN+rVV10": -3.64, "rev-vdW-DF2": -3.2, "RPBE-D3": -2.76, "HSE06-D3": -3.73, "ωB97M-V": -3.7}, {"member": "AlMe2Cl", "note": "0.7 per nm²; Al bonded to the surface's O at 1.79 Å; counted from a metastable form of the clean slab; counted from the monomer, though its vapour can be largely dimers; the search also met a lower product of a reaction, at -5.13 eV in r²SCAN+rVV10; its class is unchecked against measurements", "r²SCAN+rVV10": -3.15, "rev-vdW-DF2": -2.62, "RPBE-D3": -2.28, "HSE06-D3": -3.18, "ωB97M-V": -3.12}, {"member": "AlMe3", "note": "0.7 per nm²; Al bonded to the surface's O at 1.76 Å, with 1 Al–C bond much stretched; counted from a metastable form of the clean slab; counted from the monomer, though its vapour can be largely dimers; the search also met a lower product of a reaction, at -4.84 eV in r²SCAN+rVV10; its class is unchecked against measurements; its own record has a doubt", "r²SCAN+rVV10": -2.72, "rev-vdW-DF2": -2.31, "RPBE-D3": -2.09, "HSE06-D3": -2.7, "ωB97M-V": -2.73}, {"member": "AlMe2(OiPr)", "note": "0.7 per nm²; Al bonded to the surface's O at 1.78 Å; counted from a metastable form of the clean slab; counted from the monomer, though its vapour can be largely dimers; the search also met a lower product of a reaction, at -6.47 eV in r²SCAN+rVV10; its class is unchecked against measurements", "r²SCAN+rVV10": -4.34, "rev-vdW-DF2": -3.79, "RPBE-D3": -3.52, "HSE06-D3": -4.34, "ωB97M-V": -4.36}, {"member": "AlEt3", "note": "0.7 per nm²; Al bonded to the surface's O at 1.79 Å, with 1 Al–C bond much stretched; counted from a metastable form of the clean slab; counted from the monomer, though its vapour can be largely dimers; the search also met a lower product of a reaction, at -5.26 eV in r²SCAN+rVV10; its class is unchecked against measurements; its own record has a doubt", "r²SCAN+rVV10": -3.33, "rev-vdW-DF2": -2.75, "RPBE-D3": -2.47, "HSE06-D3": -3.34, "ωB97M-V": -3.35}], "agreement": {"margin": 0.05, "all methods": {"on_each_member's_sign": {"agree": 5, "disagree": 0}, "on_each_pair's_order": {"agree": 10, "disagree": 0}}, "rev-vdW-DF2 against r²SCAN+rVV10": {"on_each_member's_sign": {"agree": 5, "disagree": 0}, "on_each_pair's_order": {"agree": 10, "disagree": 0}, "mean_difference": 0.502, "mean_absolute_difference_as_percent_of_the_mean_size": 14.6, "mean_absolute_difference_in_changes_between_members_as_percent_of_their_mean_size": 12.1}, "RPBE-D3 against r²SCAN+rVV10": {"on_each_member's_sign": {"agree": 5, "disagree": 0}, "on_each_pair's_order": {"agree": 10, "disagree": 0}, "mean_difference": 0.812, "mean_absolute_difference_as_percent_of_the_mean_size": 23.6, "mean_absolute_difference_in_changes_between_members_as_percent_of_their_mean_size": 14.7}, "HSE06-D3 against r²SCAN+rVV10": {"on_each_member's_sign": {"agree": 5, "disagree": 0}, "on_each_pair's_order": {"agree": 10, "disagree": 0}, "mean_difference": -0.022, "mean_absolute_difference_as_percent_of_the_mean_size": 0.9, "mean_absolute_difference_in_changes_between_members_as_percent_of_their_mean_size": 6.7}, "ωB97M-V against r²SCAN+rVV10": {"on_each_member's_sign": {"agree": 5, "disagree": 0}, "on_each_pair's_order": {"agree": 10, "disagree": 0}, "mean_difference": -0.016, "mean_absolute_difference_as_percent_of_the_mean_size": 0.8, "mean_absolute_difference_in_changes_between_members_as_percent_of_their_mean_size": 5.1}}}]}